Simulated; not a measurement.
{"formula": "ZrW2O8", "space_group": "Pmn2_1", "property": "Bader charges", "method": {"name": "r²SCAN, with Bader's analysis of the density", "program": "our DFT code", "known_error": "In our tests on over 100 crystals, our DFT code's and VASP's mean charges of an element differed by 0.01 e in the median, and by about 0.3 e at most, in perchlorates, where our DFT code's match a calculation with all the electrons."}, "notes": ["Sites are numbered by element in the order of the structure's list, and are given only where an element's atoms differ by 0.05 e or more.", "A Bader charge is not an oxidation state: in a salt it's usually smaller, and in an alloy it also counts how the atoms share the space.", "Our own script averages the atoms' charges, and gives any maximum of the density on a bond between two like atoms of a non-metal or metalloid to those atoms.", "The values leave out spin–orbit coupling.", "The remaining notes are on the crystal's structure and ground state.", "In a wide-gap oxide of Ti, V, Nb, Ta, Mo or W, the gap in r²SCAN is typically 0 to 15% below the measured edge of absorption, by our tests."], "structure": {"cell": {"a": 5.931, "b": 7.301, "c": 9.2}, "sites": [["Zr", "2a", 0, 0.2382, 0], ["W", "2a", 0, 0.0837, 0.4043], ["W", "2a", 0, 0.5363, 0.67], ["O", "2a", 0, 0.1288, 0.2139], ["O", "2a", 0, 0.2867, 0.5027], ["O", "2a", 0, 0.3404, 0.7933], ["O", "2a", 0, 0.7151, 0.7906], ["O", "4b", 0.2433, 0.4191, 0.0697], ["O", "4b", 0.2427, 0.9506, 0.4508]], "relaxed_in": "r²SCAN", "starting_structure": "a guess, made by putting other elements into another crystal's structure, and relaxing or resizing it with learned potentials"}, "values": {"mean_charges_e": {"Zr": 2.79, "W": 3.03, "O": -1.11}, "charges_of_unlike_sites_e": {"O1": -1.13, "O2": -1.04, "O3": -1.17, "O4": -0.93, "O5": -1.15, "O6": -1.14}, "mean_basin_volumes_Å3": {"Zr": 10.2, "W": 11.3, "O": 18.0}}, "ground_state": {"method": "r²SCAN", "program": "our DFT code", "energy_above_hull_meV_per_atom": 46, "magnetic_order": "none"}, "notes_on_the_results": {"notes": ["The basins leave out 11% of the cell, where the density is under 0.001 electrons per bohr³."]}, "run_times": {"this_property": ["Our DFT code, r²SCAN single point with Bader charges (22 atoms, 96 k-points): 89 s on 4 vCPUs (AMD EPYC)."]}}